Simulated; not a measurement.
{"property": "ideal shear strength", "host": "W", "host_structure": "A15", "load": "shear on (0 0 1) along [1 1 0]", "series": ["Ideal strengths of A15 W", "The ideal strength of A15 crystals in shear on (0 0 1) along [1 1 0]"], "definition": "The crystal's (0 0 1) planes, whose normal is z, are sheared evenly towards [1 1 0], which is x, with its atoms and the other five stresses relaxed. The ideal strength is the first peak of the true stress against the engineering strain, along a path that keeps the cell's periodicity and the symmetry that the load leaves. It is an upper bound for a crystal with no defects, and real ones usually fail far below it.", "method": "r²SCAN, PBEsol and RPBE each relaxed the crystal and followed its own path, in VASP 6.6.1 (a patched build), in a cell of 8 atoms with 686 k-points and Methfessel–Paxton smearing of 0.2 eV. All values are from plane waves to 600 eV and the PAW dataset W_sv_GW. Stresses were corrected for the basis's Pulay stress. An optimiser of ours relaxed whatever the load's symmetry leaves free, until what was left should change the stress by about 1% or 0.02 GPa, though a point, even the peak, can be some 6% high where the crystal is about to give way. The highest point was then nudged, within that symmetry, and relaxed again more tightly. A fall of under 2% or 0.12 GPa isn't counted as a peak. The peak is the highest calculated point, so its strain can be off by half a step, and its stress can be about 2% low. The runs had no spin, and at the highest stress a start from parallel moments found no lower state. r²SCAN's path was tested near its highest stress, and further back if it was unstable there. The test took the phonons by finite displacements (Phonopy), at the 2 wavevectors of a supercell of 16 atoms with 168 k-points, and long waves in every direction from the elastic constants under that stress. It misses instabilities at other wavevectors, and any that has healed by that strain. Wavevectors are in the conventional cell's reciprocal vectors. A long wave's stiffness isn't given where a phonon at Γ is imaginary. There is no spin–orbit coupling, zero-point motion or temperature.", "known_errors": "On the cases calculated so far, the main method missed its check against published measurements, most of them taken from abstracts or at second hand: a crystal's lowest limit in shear differed from the stress at an indenter's first pop-in by 38% (1.9 GPa) at the median of 22 crystals, and was the higher in 12, and the order was right in 83% of the pairs whose measurements differ by over 30%. In a sample of cases, a finer k-mesh with less smearing moved most peaks by under 1%, but several metals' by up to 7%. Where a curve pauses, the mesh can also decide whether that pause counts as the first peak, and so change the value severalfold. Single points in a second code, our DFT code, on the same structures gave most peak stresses within 2%, and all over 1 GPa within 6%. A metal's first slope is less certain than its peak. ", "doubts": ["Some of these results are doubtful; see the notes after them."], "peak_stress_GPa": {"r2SCAN": 23.2, "PBEsol": 23.2, "RPBE": 21.3}, "agreement": "The methods span 1.9 GPa, or 8% of their mean size.", "strain_at_the_peak_percent": {"r2SCAN": 42.0, "PBEsol": 42.0, "RPBE": 42.0}, "how_the_path_ends": {"r2SCAN, PBEsol and RPBE": "The stress passes through a smooth peak."}, "earlier_instability": "In r²SCAN the path becomes unstable at about 26.1% strain and 21.3 GPa, which is 92% of its highest stress, by a soft phonon at Γ. Beyond that the crystal would leave this path. It may fail there, or turn into a less symmetric form that carries more, which wasn't followed.", "peak_stress_over_modulus_under_this_load_r2SCAN": 0.215, "unstrained_crystal": {"space_group": "Pm-3n (223)", "conventional_cell_to_which_the_indices_refer": {"r2SCAN": {"a_ang": 5.051}, "PBEsol": {"a_ang": 5.032}, "RPBE": {"a_ang": 5.098}}, "modulus_under_this_load_from_the_elastic_constants_r2SCAN_GPa": 108, "the_same_from_a_parabola_through_the_path's_first_three_points_r2SCAN_GPa": 108, "structure_r2SCAN": {"cell_ang": [[3.571, -3.571, 0.0], [3.571, 3.571, 0.0], [0.0, 0.0, 5.051]], "atoms_ang": ["W 0.000 0.000 0.000", "W 3.571 0.000 2.525", "W 0.893 -0.893 2.525", "W 2.679 -2.679 2.525", "W 2.679 -0.893 0.000", "W 4.464 0.893 0.000", "W 1.786 1.786 1.263", "W 1.786 1.786 3.788"]}}, "path_r2SCAN": {"columns": ["strain_percent", "stress_GPa", "energy_meV_per_atom", "volume_change_percent", "strain_along_z_percent", "the_W–W_bond_that_stretches_most_ang"], "rows": ["0.0 | 0.0 | 0.0 | 0.0 | 0.0 | 2.823", "1.4 | 1.51 | 1.1 | 0.0 | 0.0 | 2.836", "3.5 | 3.76 | 6.6 | 0.0 | 0.0 | 2.856", "7.0 | 7.41 | 26.3 | 0.1 | 0.1 | 2.89", "10.5 | 11.0 | 58.7 | 0.3 | 0.2 | 2.927", "14.0 | 14.3 | 103.3 | 0.5 | 0.4 | 2.965", "17.5 | 17.3 | 159.5 | 0.8 | 0.6 | 3.005", "21.0 | 19.5 | 225.3 | 1.1 | 0.8 | 3.046", "24.5 | 21.0 | 298.5 | 1.5 | 1.0 | 3.086", "28.0 | 21.5 | 374.0 | 1.9 | 1.2 | 3.117", "29.8 | 21.5 | 411.5 | 2.1 | 1.3 | 3.13", "31.5 | 21.5 | 449.1 | 2.4 | 1.5 | 3.144", "35.0 | 22.0 | 525.2 | 2.9 | 1.6 | 3.181", "38.5 | 22.8 | 605.2 | 3.6 | 1.6 | 3.234", "42.0 | 23.2 | 690.3 | 4.3 | 1.5 | 3.31", "43.8 | 22.8 | 734.5 | 4.6 | 1.5 | 3.359", "45.5 | 22.1 | 777.5 | 5.0 | 1.5 | 3.41"]}, "tests_of_stability_r2SCAN": {"columns": ["strain_percent", "lowest_phonon", "stiffness_of_the_softest_long_wave_GPa"], "rows": ["17.5 | 2.50 THz at Γ | 74.3", "24.5 | 1.14 THz at Γ | 28.3", "28.0 | 1.21i THz at Γ | –", "38.5 | 1.59i THz at Γ | –"]}, "path_PBEsol_strain_percent_and_stress_GPa": "0.0 0.0; 1.4 1.44; 3.5 3.62; 7.0 7.22; 10.5 10.7; 14.0 13.9; 17.5 16.8; 21.0 18.9; 24.5 20.2; 28.0 20.6; 31.5 21.1; 35.0 21.8; 38.5 22.8; 42.0 23.2; 43.8 22.7; 45.5 22.0", "path_RPBE_strain_percent_and_stress_GPa": "0.0 0.0; 1.4 1.37; 3.5 3.43; 7.0 6.8; 10.5 10.0; 14.0 13.1; 17.5 15.8; 21.0 17.8; 24.5 19.0; 28.0 19.2; 31.5 19.4; 35.0 20.1; 38.5 20.9; 42.0 21.3; 43.8 21.0; 45.5 20.2", "at_the_highest_stress_r2SCAN": {"space_group": "C2/c (15)", "stresses_xx_yy_zz_yz_xz_xy_GPa_tension_positive": [0.0, 0.0, -0.02, 0.0, 23.2, 0.0], "bonds_in_the_cell_with_their_lengths_unstrained_and_here_ang": ["4 W–W: 2.82 to 3.31", "4 W–W: 2.82 to 3.20", "2 W–W: 2.53 to 2.78", "4 W–W: 2.82 to 2.93", "2 W–W: 2.53 to 2.61", "4 W–W: 2.82 to 2.82", "2 W–W: 2.53 to 2.51", "4 W–W: 2.82 to 2.75", "4 W–W: 2.82 to 2.59"], "new_neighbours_ang": ["2 W–W: 2.60", "4 W–W: 2.66"], "structure": {"cell_ang": [[3.55, -3.689, 0.0], [3.55, 3.689, 0.0], [2.121, 0.0, 5.129]], "atoms_ang": ["W 0.000 0.000 0.000", "W 4.611 0.000 2.564", "W 1.936 -0.897 2.530", "W 3.735 -2.792 2.598", "W 2.675 -0.897 0.034", "W 4.426 0.897 -0.034", "W 2.305 1.816 1.282", "W 3.366 1.873 3.847"]}}, "notes_on_the_results": {"doubts": ["In r²SCAN the structure changes abruptly, or the stress dips, just past 28.0% strain and 21.5 GPa, so its highest stress may be another form's."]}, "run_times": ["r²SCAN relaxation of the crystal, in VASP (8 atoms): 375 s on 32 vCPUs (AMD EPYC).", "r²SCAN relaxations along the path, in VASP, 3 runs (8 atoms): 1,214 to 1,858 s each on 32 vCPUs (AMD EPYC, Intel Xeon).", "r²SCAN single point at the peak, and a trial of moments, in VASP (8 atoms): 674 s on 32 vCPUs (AMD EPYC).", "r²SCAN phonons and stiffness of the unstrained crystal, in VASP (32 atoms): 2,871 s on 32 vCPUs (AMD EPYC).", "r²SCAN phonons and stiffness of the strained crystal, in VASP, 4 runs (16 atoms): 5,702 to 7,202 s each on 32 vCPUs (AMD EPYC, Intel Xeon).", "PBEsol relaxation of the crystal, in VASP (8 atoms): 59 s on 32 vCPUs (AMD EPYC).", "PBEsol relaxations along the path, in VASP, 2 runs (8 atoms): 697 to 1,322 s each on 32 vCPUs (AMD EPYC, Intel Xeon).", "RPBE relaxation of the crystal, in VASP (8 atoms): 53 s on 32 vCPUs (AMD EPYC).", "RPBE relaxations along the path, in VASP, 2 runs (8 atoms): 1,289 to 1,541 s each on 32 vCPUs (AMD EPYC)."]}